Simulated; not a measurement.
{"material": "P3₂21 SiO₂(10-10) on P4₂/nmc ZrO₂(100)", "family": "junctions of semiconductors and insulators", "design": {"substrate": "ZrO2 P4_2/nmc", "film": "SiO2", "fit": 1}, "method": "One abrupt interface between two stoichiometric slabs in vacuum, at 0 K, with the film strained to the substrate. Each crystal was relaxed beforehand in r²SCAN+rVV10 in VASP. The learned potential PET-MAD ranked its faces and endings, and with D3 chose the arrangement, and but for a ferromagnet set the film's thinning and inner displacements and each slab's far face, which DFT holds as they are. r²SCAN+rVV10 in our DFT code (PAW, 480 eV, dipole correction) relaxed up to 6 Å on each side of the interface, and the same atoms of each slab alone, for up to three pairs of endings. The values are those of the pair with the highest work of separation less what its two cuts cost in the potential. Band edges are those of the unstrained bulk crystals in HSE06, plus any spin–orbit shift from r²SCAN in VASP, lined up by the atoms' potentials in each slab's middle, and followed to the interface along any field there.", "check_against_measurements": {"summary": "The valence offsets were compared with published measurements on 103 pairs, whatever face was measured, and the conduction offsets on 40, many of them derived from measured gaps. They were 0.91 and 0.93 eV off (root mean square). Half of the valence offsets were within 0.38 eV, but 19 missed by over 1 eV, and the worst by 3.9 eV. Sorted afterwards, those with a face that is said to be made neutral by a partly filled plane, or with a warning of a field, did no better than predicting no change, and those with a gap of over 6 eV were about 1.2 eV off. The work and the dipole are unchecked. About a fifth of the library was added after this comparison: most of its magnets, ordered alloys and semimetals, every crystal of over 24 atoms, and those with Pr, Nd or a noble gas.", "properties": {"valence offset": {"bar": "missed, with a mean error in a change of 0.92 eV, against a bar of 0.35 and 1.76 for predicting no change", "least_change_taken_as_resolved": "0.95 eV"}, "conduction offset": {"bar": "missed, with a mean error in a change of 0.70 eV, against a bar of 0.35 and 1.42 for predicting no change", "least_change_taken_as_resolved": "0.95 eV"}}}, "warnings": ["Nothing tests whether the two crystals would react, or whether this interface could be grown. Other faces, endings or oxygen contents can give very different values."], "caution": "Some of these results are doubtful; see the notes after them.", "substrate": {"formula": "ZrO2", "space_group": "P4_2/nmc", "lattice_lengths_A": [3.596, 3.596, 5.201], "face": "(100)", "cells_in_the_ending": 1, "outer_planes_before_relaxing": "ZrO₂, ZrO₂ at 1.8 Å", "hse06_gap_eV": 5.69, "spin_orbit_coupling_included": true, "bare_ionisation_energy_eV": 7.11, "bare_electron_affinity_eV": 1.42}, "film": {"formula": "SiO2", "space_group": "P3_221", "lattice_lengths_A": [4.874, 4.874, 5.383], "face": "(10-10)", "cells_in_the_ending": 1, "outer_planes_before_relaxing": "O, SiO at 0.7 Å, SiO at 1.2 Å, O at 1.9 Å", "hse06_gap_eV": 7.86, "spin_orbit_coupling_included": false, "bare_ionisation_energy_eV": 8.88, "bare_electron_affinity_eV": 1.01}, "fit": "3 cells of SiO₂(10-10) on 4 of ZrO₂(100), with [0001] along [001], in 74.8 Å² and 267 atoms; the film is strained by −1.6% and −3.4% in the plane and +1.5% along its normal", "values": {"valence_offset_eV": 0.33, "conduction_offset_eV": 2.5, "work_of_separation_J_per_m2": 2.43, "shortest_distance_across_A": 1.61, "interface_dipole_eV": 2.1, "alignment": "staggered (type II), with the lower conduction edge in ZrO₂ and the higher valence edge in SiO₂"}, "standard_errors": {}, "definitions": {"valence_offset_eV": "The film's valence edge less the substrate's.", "conduction_offset_eV": "The film's conduction edge less the substrate's.", "work_of_separation_J_per_m2": "The energy to part the interface into two relaxed slabs, with the film still strained.", "shortest_distance_across_A": "The shortest distance between an atom of the substrate and one of the film.", "interface_dipole_eV": "How far joining raises the film's levels against the substrate's, from where a common vacuum level puts them."}, "search": ["the learned potential PET-MAD, with D3's dispersion, relaxed 32 placings of 2 pairs of endings, and has a work of separation of 2.49 J/m² for this one", "ZrO₂ ends, before relaxing and in one cell of its face, in ZrO₂, ZrO₂ at 1.8 Å", "SiO₂ ends, before relaxing and in one cell of its face, in O, SiO at 0.7 Å, SiO at 1.2 Å, O at 1.9 Å"], "other_endings": ["in the same DFT with SiO₂ ending in O, Si at 0.6 Å, O at 1.1 Å, O at 1.7 Å, which ranks 0.15 J/m² behind: valence offset −1.19 eV, conduction offset +0.98 eV, dipole +3.11 eV and work of separation 2.54 J/m²"], "bonding": "shortest distance across 1.61 Å (Si–O, the film's atom first); contacts within 1.17 times their covalent radii and 0.7 Å of both atoms' shortest: Si–O 4.0 per nm² at 1.61–1.65 Å, O–Zr 5.3 per nm² at 1.94–2.68 Å", "structure": {"cell_A": [[0.0, 5.201, 0.0], [-14.383, 0.0, 0.0], [0.0, 0.0, 56.0]], "symbols": "Zr O O Zr O O Zr O O Zr O O Zr O O Zr O O Zr O O Zr O O Zr O O Zr O O Zr O O Zr O O Zr O O Zr O O Zr O O Zr O O Zr O O Zr O O Zr O O Zr O O Zr O O Zr O O Zr O O Zr O O Zr O O Zr O O Zr O O Zr O O Zr O O Zr O O Zr O O Zr O O Zr O O Zr O O Zr O O Zr O O Zr O O Zr O O Zr O O Zr O O Zr O O Zr O O Zr O O Zr O O O Si O O O Si Si O O O Si O O O Si Si O O O Si O O O Si Si O O O Si O O O Si Si O O O Si O O O Si Si O O O Si O O O Si Si O O O Si O O O Si Si O O O Si O O O Si Si O O O Si O O O Si Si O O O Si O O O Si Si O O O Si O O O Si Si O O O Si O O O Si Si O O O Si O O O Si Si O O O Si O O O Si Si O O O Si O O O Si Si O O", "substrate_atoms": 132, "positions_from_the_learned_potential_A": [[-10.79, 2.11, 7.61], [-8.99, 0.98, 7.27], [-8.99, 3.43, 7.33], [-8.99, 4.76, 8.88], [-10.79, 0.75, 9.13], [-10.79, 3.39, 9.16], [-10.78, 2.55, 11.1], [-8.99, 1.6, 11.09], [-8.99, 4.19, 10.94], [-8.99, 0.0, 12.78], [-10.79, 1.04, 12.78], [-10.79, 3.64, 12.78], [-10.79, 2.6, 14.58], [-8.99, 1.56, 14.58], [-8.99, 4.16, 14.58], [-8.99, 0.0, 16.38], [-10.79, 1.04, 16.38], [-10.79, 3.64, 16.38], [-10.79, 2.6, 18.17], [-8.99, 1.56, 18.17], [-8.99, 4.16, 18.17], [-8.99, 0.0, 19.97], [-10.79, 1.04, 19.97], [-10.79, 3.64, 19.97], [-10.75, 2.63, 21.81], [-8.98, 1.53, 21.79], [-9.14, 4.14, 21.73], [-8.93, 0.07, 23.48], [-10.81, 1.09, 23.44], [-10.76, 3.72, 23.84], [-10.86, 2.32, 25.39], [-8.98, 1.36, 25.15], [-7.78, 3.84, 26.42], [-7.19, 2.11, 7.61], [-5.39, 0.98, 7.27], [-5.39, 3.43, 7.33], [-5.39, 4.76, 8.88], [-7.19, 0.75, 9.13], [-7.19, 3.39, 9.16], [-7.19, 2.55, 11.1], [-5.39, 1.6, 11.09], [-5.4, 4.19, 10.94], [-5.39, 0.0, 12.78], [-7.19, 1.04, 12.78], [-7.19, 3.64, 12.78], [-7.19, 2.6, 14.58], [-5.39, 1.56, 14.58], [-5.39, 4.16, 14.58], [-5.39, 0.0, 16.38], [-7.19, 1.04, 16.38], [-7.19, 3.64, 16.38], [-7.19, 2.6, 18.17], [-5.39, 1.56, 18.17], [-5.39, 4.16, 18.17], [-5.39, 0.0, 19.97], [-7.19, 1.04, 19.97], [-7.19, 3.64, 19.97], [-7.15, 2.59, 21.77], [-5.38, 1.61, 21.61], [-5.43, 4.13, 21.82], [-5.33, 5.05, 23.71], [-7.1, 0.98, 23.39], [-7.57, 3.57, 23.62], [-7.08, 2.33, 25.29], [-5.43, 1.12, 25.28], [-5.4, 3.59, 25.01], [-3.6, 2.11, 7.61], [-1.8, 0.98, 7.27], [-1.8, 3.43, 7.33], [-1.8, 4.76, 8.88], [-3.59, 0.75, 9.13], [-3.6, 3.39, 9.16], [-3.59, 2.55, 11.1], [-1.8, 1.6, 11.09], [-1.8, 4.19, 10.94], [-1.8, 0.0, 12.78], [-3.6, 1.04, 12.78], [-3.6, 3.64, 12.78], [-3.6, 2.6, 14.58], [-1.8, 1.56, 14.58], [-1.8, 4.16, 14.58], [-1.8, 0.0, 16.38], [-3.6, 1.04, 16.38], [-3.6, 3.64, 16.38], [-3.6, 2.6, 18.17], [-1.8, 1.56, 18.17], [-1.8, 4.16, 18.17], [-1.8, 0.0, 19.97], [-3.6, 1.04, 19.97], [-3.6, 3.64, 19.97], [-3.65, 2.64, 21.79], [-1.83, 1.59, 21.81], [-1.6, 4.21, 21.76], [-1.87, 0.16, 23.51], [-3.68, 1.13, 23.48], [-3.33, 3.76, 23.57], [-3.71, 2.43, 25.41], [-1.77, 1.52, 25.13], [-2.7, 4.01, 26.27], [-0.0, 2.11, 7.61], [-12.59, 0.98, 7.27], [-12.59, 3.43, 7.33], [-12.58, 4.76, 8.88], [-14.38, 0.75, 9.13], [-0.0, 3.39, 9.16], [-14.38, 2.55, 11.1], [-12.58, 1.6, 11.09], [-12.59, 4.19, 10.94], [-12.59, 0.0, 12.78], [0.0, 1.04, 12.78], [0.0, 3.64, 12.78], [0.0, 2.6, 14.58], [-12.59, 1.56, 14.58], [-12.59, 4.16, 14.58], [-12.59, 0.0, 16.38], [0.0, 1.04, 16.38], [0.0, 3.64, 16.38], [0.0, 2.6, 18.17], [-12.59, 1.56, 18.17], [-12.59, 4.16, 18.17], [-12.59, 0.0, 19.97], [0.0, 1.04, 19.97], [0.0, 3.64, 19.97], [-0.03, 2.67, 21.81], [-12.58, 1.53, 21.75], [-12.57, 4.09, 21.79], [-12.61, 0.11, 23.44], [-14.36, 1.17, 23.42], [-14.35, 3.83, 23.83], [-14.29, 2.39, 25.34], [-12.61, 1.24, 25.22], [-12.52, 3.66, 26.18], [-11.23, 3.63, 48.73], [-6.46, 3.04, 47.35], [-10.27, 1.92, 46.76], [-7.41, 3.53, 46.13], [-8.25, 0.77, 45.6], [-9.74, 1.31, 45.36], [-7.36, 4.74, 45.05], [-10.64, 0.05, 44.89], [-9.78, 2.44, 44.2], [-7.91, 4.21, 43.63], [-8.84, 3.03, 43.03], [-7.88, 1.87, 42.47], [-9.76, 3.6, 41.84], [-10.62, 0.79, 41.27], [-7.33, 1.32, 41.06], [-9.73, 4.76, 40.73], [-8.23, 0.1, 40.51], [-7.36, 2.48, 39.94], [-10.28, 4.22, 39.32], [-6.43, 3.04, 38.75], [-10.28, 1.87, 38.18], [-7.36, 3.6, 37.56], [-8.23, 0.79, 36.99], [-9.72, 1.32, 36.77], [-7.33, 4.76, 36.44], [-10.62, 0.1, 36.23], [-9.75, 2.48, 35.65], [-7.88, 4.22, 35.04], [-8.83, 3.04, 34.46], [-7.88, 1.87, 33.89], [-9.76, 3.6, 33.27], [-10.62, 0.79, 32.7], [-7.33, 1.32, 32.49], [-9.74, 4.76, 32.14], [-8.23, 0.09, 31.94], [-7.36, 2.47, 31.34], [-10.32, 4.18, 30.75], [-6.38, 3.02, 30.16], [-10.44, 1.75, 29.71], [-7.19, 3.71, 28.96], [-9.03, 0.18, 28.23], [-10.23, 1.22, 28.21], [-7.66, 4.7, 27.77], [-11.48, 0.42, 27.56], [-10.12, 2.5, 27.22], [-1.65, 3.63, 48.73], [-11.26, 3.04, 47.35], [-0.69, 1.92, 46.76], [-12.21, 3.53, 46.13], [-13.04, 0.77, 45.6], [-0.15, 1.31, 45.36], [-12.16, 4.74, 45.05], [-1.05, 0.05, 44.89], [-0.19, 2.44, 44.2], [-12.71, 4.21, 43.63], [-13.64, 3.03, 43.03], [-12.67, 1.87, 42.47], [-0.17, 3.6, 41.84], [-1.03, 0.79, 41.27], [-12.12, 1.32, 41.06], [-0.14, 4.76, 40.73], [-13.02, 0.1, 40.51], [-12.15, 2.48, 39.94], [-0.69, 4.22, 39.32], [-11.23, 3.04, 38.75], [-0.69, 1.87, 38.18], [-12.15, 3.6, 37.56], [-13.02, 0.79, 36.99], [-0.14, 1.32, 36.77], [-12.12, 4.76, 36.44], [-1.04, 0.1, 36.23], [-0.17, 2.48, 35.65], [-12.68, 4.22, 35.04], [-13.62, 3.04, 34.46], [-12.67, 1.87, 33.89], [-0.17, 3.6, 33.27], [-1.03, 0.79, 32.7], [-12.12, 1.32, 32.49], [-0.13, 4.77, 32.16], [-13.01, 0.09, 31.95], [-12.23, 2.53, 31.42], [-0.67, 4.2, 30.76], [-11.31, 3.03, 30.2], [-0.54, 1.76, 29.77], [-12.2, 3.51, 28.95], [-13.99, 5.08, 27.96], [-0.57, 1.14, 28.27], [-12.55, 4.41, 27.65], [-2.07, 0.65, 27.98], [-0.18, 2.33, 27.27], [-6.44, 3.63, 48.73], [-1.67, 3.04, 47.35], [-5.48, 1.92, 46.76], [-2.62, 3.53, 46.13], [-3.45, 0.77, 45.6], [-4.95, 1.31, 45.36], [-2.57, 4.74, 45.05], [-5.85, 0.05, 44.89], [-4.99, 2.44, 44.2], [-3.12, 4.21, 43.63], [-4.05, 3.03, 43.03], [-3.08, 1.87, 42.47], [-4.96, 3.6, 41.84], [-5.83, 0.79, 41.27], [-2.53, 1.32, 41.06], [-4.93, 4.76, 40.73], [-3.43, 0.1, 40.51], [-2.56, 2.48, 39.94], [-5.49, 4.22, 39.32], [-1.64, 3.04, 38.75], [-5.48, 1.87, 38.18], [-2.57, 3.6, 37.56], [-3.43, 0.79, 36.99], [-4.93, 1.32, 36.77], [-2.53, 4.76, 36.44], [-5.83, 0.1, 36.23], [-4.96, 2.48, 35.65], [-3.09, 4.22, 35.04], [-4.03, 3.04, 34.46], [-3.08, 1.87, 33.89], [-4.96, 3.6, 33.27], [-5.83, 0.79, 32.7], [-2.53, 1.32, 32.49], [-4.92, 4.76, 32.16], [-3.42, 0.09, 31.96], [-2.55, 2.48, 31.37], [-5.43, 4.16, 30.78], [-1.55, 2.97, 30.2], [-5.51, 1.76, 29.62], [-2.41, 3.43, 28.93], [-4.44, 4.93, 28.17], [-5.2, 1.15, 28.15], [-2.91, 4.48, 27.81], [-6.7, 0.82, 27.51], [-4.4, 2.24, 27.3]], "relaxed_positions_A": [[-10.79, 2.11, 7.61], [-8.99, 0.98, 7.27], [-8.99, 3.43, 7.33], [-8.99, 4.76, 8.88], [-10.79, 0.75, 9.13], [-10.79, 3.39, 9.16], [-10.78, 2.55, 11.1], [-8.99, 1.6, 11.09], [-8.99, 4.19, 10.94], [-8.99, 0.0, 12.78], [-10.79, 1.04, 12.78], [-10.79, 3.64, 12.78], [-10.79, 2.6, 14.58], [-8.99, 1.56, 14.58], [-8.99, 4.16, 14.58], [-8.99, 0.0, 16.38], [-10.79, 1.04, 16.38], [-10.79, 3.64, 16.38], [-10.79, 2.6, 18.17], [-8.99, 1.56, 18.17], [-8.99, 4.16, 18.17], [-8.99, 0.0, 19.97], [-10.79, 1.04, 19.97], [-10.79, 3.64, 19.97], [-10.75, 2.63, 21.81], [-8.98, 1.52, 21.8], [-9.13, 4.14, 21.73], [-8.93, 0.06, 23.48], [-10.81, 1.09, 23.45], [-10.74, 3.71, 23.85], [-10.87, 2.31, 25.4], [-8.97, 1.34, 25.15], [-7.77, 3.83, 26.41], [-7.19, 2.11, 7.61], [-5.39, 0.98, 7.27], [-5.39, 3.43, 7.33], [-5.39, 4.76, 8.88], [-7.19, 0.75, 9.13], [-7.19, 3.39, 9.16], [-7.19, 2.55, 11.1], [-5.39, 1.6, 11.09], [-5.4, 4.19, 10.94], [-5.39, 0.0, 12.78], [-7.19, 1.04, 12.78], [-7.19, 3.64, 12.78], [-7.19, 2.6, 14.58], [-5.39, 1.56, 14.58], [-5.39, 4.16, 14.58], [-5.39, 0.0, 16.38], [-7.19, 1.04, 16.38], [-7.19, 3.64, 16.38], [-7.19, 2.6, 18.17], [-5.39, 1.56, 18.17], [-5.39, 4.16, 18.17], [-5.39, 0.0, 19.97], [-7.19, 1.04, 19.97], [-7.19, 3.64, 19.97], [-7.16, 2.59, 21.78], [-5.38, 1.61, 21.61], [-5.42, 4.13, 21.82], [-5.33, 5.04, 23.72], [-7.09, 0.99, 23.4], [-7.56, 3.57, 23.63], [-7.07, 2.3, 25.3], [-5.42, 1.08, 25.3], [-5.4, 3.55, 25.01], [-3.6, 2.11, 7.61], [-1.8, 0.98, 7.27], [-1.8, 3.43, 7.33], [-1.8, 4.76, 8.88], [-3.59, 0.75, 9.13], [-3.6, 3.39, 9.16], [-3.59, 2.55, 11.1], [-1.8, 1.6, 11.09], [-1.8, 4.19, 10.94], [-1.8, 0.0, 12.78], [-3.6, 1.04, 12.78], [-3.6, 3.64, 12.78], [-3.6, 2.6, 14.58], [-1.8, 1.56, 14.58], [-1.8, 4.16, 14.58], [-1.8, 0.0, 16.38], [-3.6, 1.04, 16.38], [-3.6, 3.64, 16.38], [-3.6, 2.6, 18.17], [-1.8, 1.56, 18.17], [-1.8, 4.16, 18.17], [-1.8, 0.0, 19.97], [-3.6, 1.04, 19.97], [-3.6, 3.64, 19.97], [-3.65, 2.64, 21.8], [-1.83, 1.58, 21.8], [-1.62, 4.2, 21.76], [-1.87, 0.16, 23.5], [-3.69, 1.13, 23.47], [-3.32, 3.76, 23.58], [-3.71, 2.41, 25.42], [-1.78, 1.5, 25.13], [-2.7, 3.99, 26.27], [-0.0, 2.11, 7.61], [-12.59, 0.98, 7.27], [-12.59, 3.43, 7.33], [-12.58, 4.76, 8.88], [-14.38, 0.75, 9.13], [-0.0, 3.39, 9.16], [-14.38, 2.55, 11.1], [-12.58, 1.6, 11.09], [-12.59, 4.19, 10.94], [-12.59, 0.0, 12.78], [0.0, 1.04, 12.78], [0.0, 3.64, 12.78], [0.0, 2.6, 14.58], [-12.59, 1.56, 14.58], [-12.59, 4.16, 14.58], [-12.59, 0.0, 16.38], [0.0, 1.04, 16.38], [0.0, 3.64, 16.38], [0.0, 2.6, 18.17], [-12.59, 1.56, 18.17], [-12.59, 4.16, 18.17], [-12.59, 0.0, 19.97], [0.0, 1.04, 19.97], [0.0, 3.64, 19.97], [-0.03, 2.67, 21.8], [-12.58, 1.52, 21.75], [-12.58, 4.08, 21.8], [-12.61, 0.11, 23.45], [-14.36, 1.18, 23.42], [-14.36, 3.84, 23.83], [-14.31, 2.39, 25.34], [-12.62, 1.25, 25.22], [-12.51, 3.67, 26.17], [-11.24, 3.63, 48.72], [-6.47, 3.04, 47.34], [-10.28, 1.92, 46.75], [-7.42, 3.53, 46.12], [-8.25, 0.77, 45.59], [-9.75, 1.31, 45.35], [-7.37, 4.74, 45.04], [-10.65, 0.05, 44.88], [-9.79, 2.44, 44.2], [-7.92, 4.21, 43.62], [-8.85, 3.03, 43.03], [-7.88, 1.87, 42.46], [-9.76, 3.6, 41.84], [-10.63, 0.79, 41.27], [-7.33, 1.32, 41.05], [-9.73, 4.77, 40.72], [-8.24, 0.1, 40.51], [-7.36, 2.48, 39.93], [-10.29, 4.22, 39.31], [-6.44, 3.04, 38.74], [-10.28, 1.87, 38.17], [-7.37, 3.6, 37.55], [-8.23, 0.79, 36.98], [-9.73, 1.32, 36.76], [-7.34, 4.77, 36.44], [-10.63, 0.1, 36.22], [-9.76, 2.48, 35.65], [-7.89, 4.22, 35.03], [-8.84, 3.04, 34.46], [-7.89, 1.87, 33.88], [-9.76, 3.6, 33.27], [-10.63, 0.79, 32.7], [-7.33, 1.32, 32.48], [-9.74, 4.76, 32.14], [-8.24, 0.09, 31.93], [-7.38, 2.48, 31.33], [-10.32, 4.19, 30.75], [-6.39, 3.02, 30.17], [-10.45, 1.75, 29.7], [-7.2, 3.7, 28.95], [-9.04, 0.16, 28.21], [-10.22, 1.23, 28.2], [-7.67, 4.69, 27.76], [-11.47, 0.44, 27.52], [-10.1, 2.52, 27.22], [-1.65, 3.63, 48.72], [-11.26, 3.04, 47.34], [-0.69, 1.92, 46.75], [-12.21, 3.53, 46.12], [-13.05, 0.77, 45.59], [-0.16, 1.31, 45.35], [-12.17, 4.74, 45.04], [-1.06, 0.05, 44.88], [-0.2, 2.44, 44.2], [-12.72, 4.21, 43.62], [-13.64, 3.03, 43.03], [-12.68, 1.87, 42.46], [-0.18, 3.6, 41.84], [-1.04, 0.79, 41.27], [-12.13, 1.32, 41.05], [-0.15, 4.77, 40.72], [-13.03, 0.1, 40.51], [-12.16, 2.48, 39.93], [-0.7, 4.22, 39.31], [-11.23, 3.04, 38.74], [-0.69, 1.87, 38.17], [-12.16, 3.6, 37.55], [-13.03, 0.79, 36.98], [-0.14, 1.32, 36.76], [-12.13, 4.77, 36.44], [-1.04, 0.1, 36.22], [-0.17, 2.48, 35.65], [-12.69, 4.22, 35.03], [-13.63, 3.04, 34.46], [-12.68, 1.87, 33.88], [-0.18, 3.6, 33.27], [-1.04, 0.79, 32.7], [-12.13, 1.32, 32.48], [-0.14, 4.77, 32.15], [-13.01, 0.09, 31.94], [-12.24, 2.52, 31.4], [-0.67, 4.21, 30.75], [-11.31, 3.04, 30.19], [-0.55, 1.76, 29.77], [-12.19, 3.53, 28.93], [-13.98, 5.1, 27.94], [-0.57, 1.15, 28.27], [-12.54, 4.43, 27.63], [-2.07, 0.65, 27.97], [-0.19, 2.35, 27.27], [-6.45, 3.63, 48.72], [-1.67, 3.04, 47.34], [-5.49, 1.92, 46.75], [-2.62, 3.53, 46.12], [-3.46, 0.77, 45.59], [-4.96, 1.31, 45.35], [-2.58, 4.74, 45.04], [-5.85, 0.05, 44.88], [-5.0, 2.44, 44.2], [-3.13, 4.21, 43.62], [-4.05, 3.03, 43.03], [-3.09, 1.87, 42.46], [-4.97, 3.6, 41.84], [-5.84, 0.79, 41.27], [-2.54, 1.32, 41.05], [-4.94, 4.77, 40.72], [-3.44, 0.1, 40.51], [-2.57, 2.48, 39.93], [-5.49, 4.22, 39.31], [-1.64, 3.04, 38.74], [-5.49, 1.87, 38.17], [-2.57, 3.6, 37.55], [-3.44, 0.79, 36.98], [-4.94, 1.32, 36.76], [-2.54, 4.77, 36.44], [-5.84, 0.1, 36.22], [-4.97, 2.48, 35.65], [-3.1, 4.22, 35.03], [-4.04, 3.04, 34.46], [-3.09, 1.87, 33.88], [-4.97, 3.6, 33.27], [-5.84, 0.79, 32.7], [-2.54, 1.32, 32.48], [-4.93, 4.76, 32.16], [-3.43, 0.09, 31.94], [-2.56, 2.48, 31.36], [-5.44, 4.16, 30.77], [-1.55, 2.98, 30.2], [-5.52, 1.75, 29.63], [-2.41, 3.43, 28.93], [-4.44, 4.94, 28.17], [-5.21, 1.16, 28.15], [-2.92, 4.48, 27.81], [-6.71, 0.82, 27.51], [-4.43, 2.25, 27.3]], "largest_force_eV_per_A": 0.073}, "notes_on_the_results": {"known_limit": "The crystals have begun to react or mix, which the values include, where atoms have lost at least half of their shortest bonds to their own crystal and are bonded to the other: 2 O of ZrO₂ (from Zr to Si). Where a line on other endings gives only their values, their warnings weren't printed. Such an ending may have a field, charge in its bands, next to no gap or rearranged atoms, as about half of those in a test of junctions did.", "warnings": ["Alone, the slab of SiO₂ has states deep in its gap, as a face that isn't fully reconstructed does. Its bare levels, the dipole and the work may therefore be far from a real surface's.", "The interface has rearranged, moving an atom of O in ZrO₂ by 1.6 Å and an atom of O in SiO₂ by 1.5 Å. The work includes that, and another search could end elsewhere."]}, "run_times": ["structure search with the learned potential PET-MAD and D3 (267 atoms): 1,006 s on 16 vCPUs (AMD EPYC).", "r²SCAN+rVV10 potentials and edges of a bulk crystal in our DFT code, 2 runs (6 to 9 atoms): 4 to 8 s each on 16 vCPUs (AMD EPYC).", "HSE06 band edges of a bulk crystal in our DFT code, 2 runs (6 to 9 atoms): 6 to 16 s each on 16 vCPUs (AMD EPYC).", "r²SCAN+rVV10 relaxation of a slab in our DFT code, 5 runs (132 to 267 atoms): 109 to 2,185 s each on 16 vCPUs (AMD EPYC, Intel Xeon).", "r²SCAN+rVV10 single point of a slab in our DFT code, 5 runs (132 to 267 atoms): 44 to 965 s each on 16 vCPUs (AMD EPYC, Intel Xeon)."]}